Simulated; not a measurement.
{"formula": "CaNiIn6", "space_group": "P4/mmm", "property": "orbital make-up of the electronic states", "method": {"name": "r²SCAN, with Löwdin's projections of the states", "program": "our DFT code", "known_error": "In our tests on 61 crystals, our DFT code and VASP agreed within 0.05 eV on a centre and 1 point on a share nine times in ten, but another choice of orbitals often changes a share by 10 to 60% of itself, and typically moves a centre by 0.1 eV, or by 0.3 for an early metal's d and 0.7 for a metal's p."}, "notes": ["Our DFT code projects the states on free atoms' orbitals, made orthogonal by Löwdin's method, and our own script averages over energy, so counts and shares are approximate.", "A shell's centre is the mean energy of the middle 80% of its filled states, over all its element's atoms, and its marks are the means around their 10% and 90% points. Its count includes its share of the bonds, so a formally empty shell has one too.", "Energies are from the Fermi level, and states are counted down to −12 eV, or −17 for In 5s and In 5p. A shell may have gaps between its marks, so its centre is a mean and needn't be a level. Weight in a distant band can pull a mark far out, and the centre too.", "Densities of states are of both spins, and are converged to about 5%, except beside narrow peaks and in dips. Those at the Fermi level are averaged over about 0.1 eV, so beside a steep edge they take in its tail.", "The rest of the states lies in shells that aren't named, such as most elements' outer s, or in no orbital, as between the atoms. Most metals' empty p shells aren't projected on, so their neighbours' counts and shares take in part of that weight.", "The empty d shell of Ca is projected on for the shares, and not for the counts.", "The d shell of Ca is wide enough to take in part of the neighbours' states, so its weight at the Fermi level can be too high.", "These states are calculated without spin–orbit coupling, which would split In 5p."], "values": {"filled_shells": {"Ni 3d": {"electrons_per_atom": 8.9, "centre_eV": -1.85, "lower_mark_eV": -2.8, "upper_mark_eV": -1.1}, "In 5s": {"electrons_per_atom": 1.1, "centre_eV": -5.86, "lower_mark_eV": -9.0, "upper_mark_eV": -2.0}, "In 5p": {"electrons_per_atom": 2.2, "centre_eV": -3.24, "lower_mark_eV": -7.6, "upper_mark_eV": -0.7}}, "states_at_the_fermi_level_per_eV_per_atom": 0.32, "mean_states_per_eV_per_atom_in_ranges_from_the_fermi_level": {"−1.5 to 0 eV": 0.53, "−0.3 to 0 eV": 0.35, "0 to 0.3 eV": 0.28, "0 to 1.5 eV": 0.39}, "shares_at_the_fermi_level_percent": {"In 5p": 63, "Ni 3d": 12, "In 5s": 11, "Ca 3d": 9, "the rest": 5}, "states_at_the_fermi_level_per_eV_per_atom_of_its_element": {"Ca 3d": 0.23, "Ni 3d": 0.29, "In 5s": 0.048, "In 5p": 0.27}}, "structure": {"cell": {"a": 4.487, "c": 9.639}, "sites": [["Ca", "1a", 0, 0, 0], ["Ni", "1b", 0, 0, 0.5], ["In", "2h", 0.5, 0.5, 0.1433], ["In", "4i", 0, 0.5, 0.3435]], "relaxed_in": "r²SCAN", "starting_structure": "a guess, made by putting other elements into a known structure and scaling its cell"}, "ground_state": {"method": "r²SCAN", "program": "our DFT code", "energy_above_hull_meV_per_atom": 43, "magnetic_order": "none"}, "notes_on_the_results": {"notes": ["Within 1.5 eV of the Fermi level the density of states, per eV and atom and averaged over about 0.1 eV, is highest (1.18) at the lower end of that range. Within 1.5 eV of the Fermi level it is lowest (0.25) at +0.30 eV."]}, "run_times": {"this_property": ["Our DFT code, r²SCAN single point with density of states, 2 runs (8 atoms, 256 k-points, 1,575-point k-mesh for the density of states): 12 to 14 s each on 16 vCPUs (AMD EPYC).", "Of these, the runs added for the analysis of the shells (methods run: r²SCAN) used 3.7 vCPU-minutes.", "Of these, the runs added for the analysis of the Fermi level (methods run: r²SCAN) used 3.2 vCPU-minutes.", "A calculation may also rest on runs that weren't added for it."]}}